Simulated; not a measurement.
{"formula": "YMg3P3", "space_group": "P6_3/mmc", "property": "infrared spectrum", "method": {"name": "r²SCAN, from the harmonic vibrations at Γ and the Born charges", "program": "dft", "known_error": "In our tests of r²SCAN on 200 measured infrared and Raman lines of 41 crystals, half of the frequencies were within 1.6% and nine in ten within 7%, soft ones worst, but no intensity was compared with a measurement."}, "notes": ["By symmetry, the optical modes are 2A1g + 2E1g + 4E2g, seen in Raman spectra alone; 4A2u + 4E1u, seen in infrared spectra alone; and 4B1g + 3B2u + 3E2u, seen in neither.", "Only a few kinds of bond are examined in naming a mode's motion, so it may also stretch others.", "The lines are at their harmonic, transverse frequencies, and a negative one is imaginary. Stability away from Γ wasn't calculated. Intensities are areas, averaged over directions and for a mole of the formula as it's written. A relative one has the largest as 100, and is null where symmetry forbids the line. Brackets give the direction of the field that is absorbed. Only the main shares of the kinetic energy are given.", "The remaining notes are on the crystal's structure and ground state.", "The gap in r²SCAN is typically 20 to 30% too narrow, by our tests."], "caution": "Some of these results are doubtful; see the notes after them.", "structure": {"cell": {"a": 4.167, "c": 20.64}, "sites": [["Y", "2a", 0, 0, 0], ["Mg", "2c", "1/3", "2/3", 0.25], ["Mg", "4f", "1/3", "2/3", 0.6296], ["P", "2d", "1/3", "2/3", 0.75], ["P", "4f", "1/3", "2/3", 0.0785]], "relaxed_in": "r²SCAN", "starting_structure": "a guess, made by putting other elements into another crystal's structure, and relaxing or resizing it with learned potentials"}, "values": {"infrared_active_lines": 8, "strongest_line_cm-1": null, "as_calculated_for_the_unstable_structure": {"strongest_line_cm-1": 267, "its_intensity_km_per_mol": 2250, "total_intensity_km_per_mol": 4770, "highest_polar_longitudinal_frequency_cm-1": 463, "lines": [{"frequency_cm-1": -42, "symmetry": "A2u (∥ c)", "relative_intensity": 15, "raman_active": false, "kinetic_energy": "Mg 85%"}, {"frequency_cm-1": 46, "symmetry": "E2u", "relative_intensity": null, "raman_active": false, "kinetic_energy": "Y 56%, P 27%, Mg 17%"}, {"frequency_cm-1": 67, "symmetry": "E2g", "relative_intensity": null, "raman_active": true, "kinetic_energy": "P 55%, Mg 45%"}, {"frequency_cm-1": 74, "symmetry": "B1g", "relative_intensity": null, "raman_active": false, "kinetic_energy": "Mg 94%"}, {"frequency_cm-1": 80, "symmetry": "E1u (⊥ c)", "relative_intensity": 2, "raman_active": false, "kinetic_energy": "P 46%, Mg 33%, Y 20%"}, {"frequency_cm-1": 92, "symmetry": "B2u", "relative_intensity": null, "raman_active": false, "kinetic_energy": "Y 61%, P 32%"}, {"frequency_cm-1": 135, "symmetry": "E2g", "relative_intensity": null, "raman_active": true, "kinetic_energy": "Mg 61%, P 39%"}, {"frequency_cm-1": 139, "symmetry": "E1g", "relative_intensity": null, "raman_active": true, "kinetic_energy": "Mg 62%, P 38%"}, {"frequency_cm-1": 146, "symmetry": "E1u (⊥ c)", "relative_intensity": 14, "raman_active": false, "kinetic_energy": "Y 43%, Mg 35%, P 22%"}, {"frequency_cm-1": 148, "symmetry": "E2u", "relative_intensity": null, "raman_active": false, "kinetic_energy": "Y 43%, Mg 34%, P 23%"}, {"frequency_cm-1": 149, "symmetry": "B1g", "relative_intensity": null, "raman_active": false, "kinetic_energy": "Mg 51%, P 49%"}, {"frequency_cm-1": 202, "symmetry": "A2u (∥ c)", "relative_intensity": 4, "raman_active": false, "kinetic_energy": "Y 52%, P 31%, Mg 17%"}, {"frequency_cm-1": 230, "symmetry": "A1g", "relative_intensity": null, "raman_active": true, "kinetic_energy": "P 78%, Mg 22%"}, {"frequency_cm-1": 250, "symmetry": "A2u (∥ c)", "relative_intensity": 24, "raman_active": false, "kinetic_energy": "P 64%, Mg 26%"}, {"frequency_cm-1": 267, "symmetry": "E1u (⊥ c)", "relative_intensity": 100, "raman_active": false, "kinetic_energy": "P 52%, Mg 46%", "motion": "stretches Mg–P"}, {"frequency_cm-1": 268, "symmetry": "E2u", "relative_intensity": null, "raman_active": false, "kinetic_energy": "P 51%, Mg 48%", "motion": "stretches Mg–P"}, {"frequency_cm-1": 268, "symmetry": "B2u", "relative_intensity": null, "raman_active": false, "kinetic_energy": "P 49%, Y 39%"}, {"frequency_cm-1": 279, "symmetry": "B1g", "relative_intensity": null, "raman_active": false, "kinetic_energy": "P 94%"}, {"frequency_cm-1": 283, "symmetry": "E2g", "relative_intensity": null, "raman_active": true, "kinetic_energy": "P 63%, Mg 37%", "motion": "stretches Mg–P"}, {"frequency_cm-1": 284, "symmetry": "E1g", "relative_intensity": null, "raman_active": true, "kinetic_energy": "P 62%, Mg 38%", "motion": "stretches Mg–P"}, {"frequency_cm-1": 351, "symmetry": "B2u", "relative_intensity": null, "raman_active": false, "kinetic_energy": "Mg 81%, P 19%", "motion": "stretches Mg–P"}, {"frequency_cm-1": 351, "symmetry": "A1g", "relative_intensity": null, "raman_active": true, "kinetic_energy": "Mg 78%, P 22%", "motion": "stretches Mg–P"}, {"frequency_cm-1": 395, "symmetry": "A2u (∥ c)", "relative_intensity": 28, "raman_active": false, "kinetic_energy": "P 54%, Mg 43%", "motion": "stretches Mg–P"}, {"frequency_cm-1": 438, "symmetry": "B1g", "relative_intensity": null, "raman_active": false, "kinetic_energy": "P 51%, Mg 49%", "motion": "stretches Mg–P"}, {"frequency_cm-1": 444, "symmetry": "E1u (⊥ c)", "relative_intensity": 25, "raman_active": false, "kinetic_energy": "Mg 57%, P 43%", "motion": "stretches Mg–P"}, {"frequency_cm-1": 444, "symmetry": "E2g", "relative_intensity": null, "raman_active": true, "kinetic_energy": "Mg 57%, P 43%", "motion": "stretches Mg–P"}]}}, "ground_state": {"method": "r²SCAN", "program": "dft", "energy_above_hull_meV_per_atom": 52, "magnetic_order": "none"}, "notes_on_the_results": {"notes": ["No line or strength counts as a value, since the structure is unstable.", "The Born charges, as means over directions and each element's atoms, are 3.56 for Y, 1.96 for Mg and −3.15 for P. A line's dipole needn't follow from the mean Born charges, since their principal values run from 2.25 to 4.21 for Y and from −3.68 to −2.21 for P.", "An imaginary frequency means that in r²SCAN the crystal would distort along that vibration. Moving the atoms along the vibration at 42i cm⁻¹ would lower the space group to P6_3mc."]}, "run_times": {"this_property": ["r²SCAN DFPT Γ-point phonons, permittivity and Born charges with their ground state (14 atoms, 98 k-points, 200-point k-mesh for the density and further k-points of its own for the field's response): 60 s on 16 vCPUs (Intel Xeon)."]}}